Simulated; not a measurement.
{"material": "Fm-3m BaF₂(111) on Pnma BaCu₂Se₂(101)", "family": "junctions of semiconductors and insulators", "design": {"substrate": "BaCu2Se2", "film": "BaF2", "fit": 1}, "method": "One abrupt interface between two stoichiometric slabs in vacuum, at 0 K, with the film strained to the substrate. Indices are on the axes of each space group's standard setting. Each crystal was relaxed beforehand in r²SCAN+rVV10 in VASP. The learned potential PET-MAD ranked its faces and endings, and with D3 chose the arrangement, and but for magnetic metals and some other magnets set the film's thinning and inner displacements and each slab's far face, which DFT holds as they are. r²SCAN+rVV10 in our DFT code (PAW, 480 eV, dipole correction) relaxed up to 6 Å on each side of the interface, and the same atoms of each slab alone, for up to three pairs of endings. The values are those of the pair whose joined cell has the lowest energy in that DFT, once their unlike far faces are allowed for. The joined cells have the same atoms, and what one far face costs more than another is taken from single points of the same method, on slabs as wide as one repeat of the ending, which have those far faces, as the potential relaxed them, under the same top. Band edges are those of the unstrained bulk crystals in HSE06, plus any spin–orbit shift, lined up by the atoms' potentials in each slab's middle, and followed to the interface along any field there. The spin–orbit shifts of BaCu₂Se₂ and BaF₂ are from r²SCAN in VASP.", "check_against_measurements": {"summary": "The valence offsets were compared with published measurements on 103 pairs, whatever face was measured, and the conduction offsets on 40, many of them derived from measured gaps. They were 0.91 and 0.93 eV off (root mean square). Half of the valence offsets were within 0.38 eV, but 19 missed by over 1 eV, and the worst by 3.9 eV. Sorted afterwards, those with a face that is said to be made neutral by a partly filled plane, or with a warning of a field, did no better than predicting no change, and those with a gap of over 6 eV were about 1.2 eV off. The work and the dipole are unchecked. About a fifth of the library was added after this comparison: most of its magnets, ordered alloys and semimetals, every crystal of over 24 atoms, and those with Pr, Nd or a noble gas.", "properties": {"valence offset": {"bar": "missed, with a mean error in a change of 0.92 eV, against a bar of 0.35 and 1.76 for predicting no change", "least_change_taken_as_resolved": "0.95 eV"}, "conduction offset": {"bar": "missed, with a mean error in a change of 0.70 eV, against a bar of 0.35 and 1.42 for predicting no change", "least_change_taken_as_resolved": "0.95 eV"}}}, "known_limit": "Our DFT code often warns that a k-mesh, which is shifted off Γ, lacks the crystal's symmetry. For 107 bulk crystals with that warning, the HSE06 gaps were within 0.1 eV of VASP's. Its effect on the slabs is untested.", "warnings": ["Nothing tests how far the two crystals would react in time, or whether this interface could be grown. Other faces, endings or oxygen contents can give very different values."], "caution": "Some of these results are doubtful; see the notes after them.", "substrate": {"formula": "BaCu2Se2", "space_group": "Pnma", "lattice_lengths_A": [9.511, 4.175, 10.752], "face": "(101)", "cells_in_the_ending": 1, "outer_planes_before_relaxing": "Se, CuSe at 0.4 Å, Ba at 0.8 Å, Cu at 1.1 Å", "on_the_relaxed_bare_face": "each element's outermost atom lies at a depth of 0.0 Å for Se, 0.8 Å for Cu and 0.9 Å for Ba", "hse06_gap_eV": 1.68, "r2scan_rvv10_gap_without_spin_orbit_coupling_eV": 1.0, "spin_orbit_coupling_included": true, "bare_ionisation_energy_eV": 4.74, "bare_electron_affinity_eV": 3.06}, "film": {"formula": "BaF2", "space_group": "Fm-3m", "lattice_lengths_A": [6.155, 6.155, 6.155], "face": "(111)", "cells_in_the_ending": 1, "outer_planes_before_relaxing": "F, Ba at 0.9 Å, F at 1.8 Å", "on_the_relaxed_bare_face": "each element's outermost atom lies at a depth of 0.0 Å for F and 1.0 Å for Ba", "note": "The lattice lengths are the unstrained crystal's, and the bare levels the strained film's.", "hse06_gap_eV": 8.83, "r2scan_rvv10_gap_without_spin_orbit_coupling_eV": 7.31, "spin_orbit_coupling_included": true, "bare_ionisation_energy_eV": 9.4, "bare_electron_affinity_eV": 0.57}, "fit": "4 cells of BaF₂(111) on 1 of BaCu₂Se₂(101), with [10-1] along [010], in 59.9 Å² and 152 atoms; the film is strained by −4.1% and −4.8% in the plane and +4.2% along its normal", "values": {"valence_offset_eV": -5.59, "conduction_offset_eV": 1.56, "work_of_separation_J_per_m2": 0.51, "shortest_distance_across_A": 2.31, "interface_dipole_eV": -0.93, "alignment": "straddling (type I), with the lower conduction edge in BaCu₂Se₂ and the higher valence edge in BaCu₂Se₂"}, "standard_errors": {}, "definitions": {"valence_offset_eV": "The film's valence edge less the substrate's.", "conduction_offset_eV": "The film's conduction edge less the substrate's.", "work_of_separation_J_per_m2": "The energy to part the interface into two relaxed slabs, with the film still strained.", "shortest_distance_across_A": "The shortest distance between an atom of the substrate and one of the film.", "interface_dipole_eV": "How far joining raises the film's levels against the substrate's, from where a common vacuum level puts them."}, "search": ["the learned potential PET-MAD, with D3's dispersion, relaxed 48 placings of 3 pairs of endings, and has a work of separation of 0.60 J/m² for this one", "BaCu₂Se₂ ends, before relaxing and in one cell of its face, in Se, CuSe at 0.4 Å, Ba at 0.8 Å, Cu at 1.1 Å", "BaF₂ ends, before relaxing and in one cell of its face, in F, Ba at 0.9 Å, F at 1.8 Å"], "other_endings": ["in the same DFT with BaCu₂Se₂ ending in CuSe, Se at 0.6 Å, BaCu at 1.0 Å, BaCu at 1.8 Å, which ranks 0.12 J/m² behind: valence offset −4.93 eV, conduction offset +2.22 eV, dipole −0.58 eV and work of separation 0.54 J/m², with a bare ionisation energy of 5.05 eV for BaCu₂Se₂ and F–Ba nearest across (its joined cell's furthest atom, of F, moved 1.56 Å; less sure, for a rearranged joined cell)", "in the same DFT with BaCu₂Se₂ ending in Se, BaCu at 1.3 Å, CuSe at 2.2 Å, which ranks 0.21 J/m² behind: valence offset −5.49 eV, conduction offset +1.66 eV, dipole −1.07 eV and work of separation 0.43 J/m², with a bare ionisation energy of 4.97 eV for BaCu₂Se₂ and F–Ba nearest across (its joined cell's furthest atom, of F, moved 1.79 Å; less sure, for a rearranged joined cell)"], "bonding": "shortest distance across 2.31 Å (F–Cu, the film's atom first); contacts within 1.17 times their covalent radii and 0.7 Å of both atoms' shortest: F–Ba 5.0 per nm² at 2.63–2.88 Å, Ba–Se 6.7 per nm² at 3.33–3.67 Å", "structure": {"cell_A": [[4.175, 0.0, 0.0], [0.0, 14.354, 0.0], [0.0, 0.0, 64.0]], "symbols": "Se Cu Se Ba Cu Cu Ba Se Cu Se Se Se Cu Ba Cu Cu Ba Cu Se Se Se Cu Se Ba Cu Cu Ba Se Cu Se Se Se Cu Ba Cu Cu Ba Cu Se Se Se Cu Se Ba Cu Cu Ba Se Cu Se Se Se Cu Ba Cu Cu Ba Cu Se Se Se Cu Se Ba Cu Cu Ba Se Cu Se Se Se Cu Ba Cu Cu Ba Cu Se Se F Ba F F Ba F F Ba F F Ba F F Ba F F Ba F F Ba F F Ba F F Ba F F Ba F F Ba F F Ba F F Ba F F Ba F F Ba F F Ba F F Ba F F Ba F F Ba F F Ba F F Ba F F Ba F F Ba F F Ba F", "substrate_atoms": 80, "positions_from_the_learned_potential_A": [[1.04, 11.68, 6.95], [3.12, 10.81, 7.69], [1.05, 5.33, 7.29], [3.13, 13.87, 8.14], [1.04, 3.33, 8.44], [3.14, 5.09, 8.49], [1.04, 7.9, 9.02], [3.13, 2.4, 9.29], [1.04, 11.44, 9.51], [3.13, 10.13, 9.99], [1.05, 13.66, 10.69], [3.13, 6.23, 10.94], [3.13, 0.75, 11.17], [1.04, 3.61, 11.53], [3.13, 8.49, 11.91], [1.04, 6.86, 12.31], [3.13, 11.82, 12.64], [1.04, 0.38, 12.93], [1.04, 9.2, 13.12], [3.13, 1.75, 13.43], [1.04, 5.24, 14.22], [3.13, 4.0, 14.44], [1.04, 13.04, 14.77], [3.13, 7.5, 15.17], [1.04, 10.48, 15.23], [3.13, 12.97, 16.03], [1.04, 1.6, 16.08], [3.13, 10.41, 16.48], [1.04, 5.1, 16.81], [3.13, 3.86, 17.04], [1.04, 7.35, 17.83], [3.13, 14.25, 18.14], [3.13, 8.72, 18.33], [1.04, 11.63, 18.61], [3.13, 2.24, 18.94], [1.04, 0.56, 19.43], [3.13, 5.52, 19.77], [1.04, 8.44, 20.05], [1.04, 2.9, 20.24], [3.13, 9.8, 20.55], [1.04, 13.29, 21.34], [3.13, 12.05, 21.57], [1.04, 6.74, 21.9], [3.13, 1.2, 22.29], [1.04, 4.18, 22.35], [3.13, 6.67, 23.15], [1.04, 9.65, 23.21], [3.13, 4.11, 23.61], [1.04, 13.15, 23.94], [3.13, 11.91, 24.16], [1.04, 1.05, 24.95], [3.13, 7.95, 25.26], [3.13, 2.42, 25.45], [1.04, 5.33, 25.73], [3.13, 10.29, 26.07], [1.04, 8.61, 26.56], [3.13, 13.57, 26.89], [1.04, 2.13, 27.18], [1.04, 10.95, 27.37], [3.13, 3.5, 27.67], [1.04, 6.99, 28.46], [3.13, 5.75, 28.69], [1.04, 0.44, 29.02], [3.13, 9.25, 29.42], [1.04, 12.24, 29.47], [3.13, 0.41, 30.34], [1.04, 3.41, 30.29], [3.13, 12.19, 30.76], [1.04, 6.84, 31.05], [3.13, 5.62, 31.2], [1.05, 9.06, 32.01], [3.13, 1.53, 32.52], [3.13, 10.41, 32.5], [1.04, 13.31, 32.93], [3.13, 4.1, 33.17], [1.04, 2.55, 33.31], [3.12, 7.3, 34.06], [1.02, 10.23, 34.17], [1.04, 4.7, 34.26], [3.11, 11.29, 34.8], [0.94, 12.62, 57.05], [3.03, 13.82, 56.09], [0.94, 0.65, 55.07], [3.03, 13.82, 53.39], [0.94, 0.65, 52.38], [0.94, 12.6, 51.38], [0.94, 0.65, 49.66], [0.94, 12.61, 48.67], [3.03, 13.8, 47.68], [0.94, 12.62, 45.96], [3.03, 13.81, 44.97], [0.94, 0.64, 43.97], [3.03, 13.81, 42.26], [0.94, 0.64, 41.31], [0.94, 12.55, 40.18], [0.93, 0.56, 38.61], [0.93, 12.68, 37.51], [3.01, 13.91, 36.56], [3.03, 1.86, 57.05], [0.94, 3.05, 56.09], [3.03, 4.24, 55.07], [0.94, 3.05, 53.39], [3.02, 4.24, 52.38], [3.03, 1.84, 51.38], [3.03, 4.24, 49.66], [3.03, 1.84, 48.67], [0.94, 3.03, 47.68], [3.03, 1.85, 45.96], [0.94, 3.04, 44.97], [3.03, 4.23, 43.97], [0.94, 3.05, 42.26], [3.03, 4.24, 41.3], [3.02, 1.83, 40.3], [3.04, 4.29, 38.62], [3.02, 1.86, 37.67], [0.93, 2.95, 36.9], [0.94, 5.45, 57.05], [3.03, 6.64, 56.09], [0.94, 7.83, 55.07], [3.03, 6.64, 53.39], [0.94, 7.83, 52.38], [0.94, 5.43, 51.38], [0.94, 7.83, 49.66], [0.94, 5.43, 48.67], [3.03, 6.62, 47.68], [0.94, 5.44, 45.96], [3.03, 6.63, 44.97], [0.94, 7.82, 43.97], [3.03, 6.64, 42.26], [0.94, 7.83, 41.29], [0.95, 5.47, 40.26], [0.95, 7.92, 38.5], [0.96, 5.39, 37.59], [3.06, 6.6, 36.55], [3.03, 9.04, 57.05], [0.94, 10.23, 56.09], [3.03, 11.42, 55.07], [0.94, 10.23, 53.39], [3.02, 11.42, 52.38], [3.03, 9.02, 51.38], [3.03, 11.42, 49.66], [3.03, 9.02, 48.67], [0.94, 10.21, 47.68], [3.03, 9.03, 45.96], [0.94, 10.22, 44.97], [3.03, 11.41, 43.97], [0.94, 10.22, 42.26], [3.02, 11.41, 41.27], [3.03, 9.02, 40.17], [3.01, 11.37, 38.41], [3.03, 8.98, 37.52], [1.01, 8.43, 35.52]], "relaxed_positions_A": [[1.04, 11.68, 6.95], [3.12, 10.81, 7.69], [1.05, 5.33, 7.29], [3.13, 13.87, 8.14], [1.04, 3.33, 8.44], [3.14, 5.09, 8.49], [1.04, 7.9, 9.02], [3.13, 2.4, 9.29], [1.04, 11.44, 9.51], [3.13, 10.13, 9.99], [1.05, 13.66, 10.69], [3.13, 6.23, 10.94], [3.13, 0.75, 11.17], [1.04, 3.61, 11.53], [3.13, 8.49, 11.91], [1.04, 6.86, 12.31], [3.13, 11.82, 12.64], [1.04, 0.38, 12.93], [1.04, 9.2, 13.12], [3.13, 1.75, 13.43], [1.04, 5.24, 14.22], [3.13, 4.0, 14.44], [1.04, 13.04, 14.77], [3.13, 7.5, 15.17], [1.04, 10.48, 15.23], [3.13, 12.97, 16.03], [1.04, 1.6, 16.08], [3.13, 10.41, 16.48], [1.04, 5.1, 16.81], [3.13, 3.86, 17.04], [1.04, 7.35, 17.83], [3.13, 14.25, 18.14], [3.13, 8.72, 18.33], [1.04, 11.63, 18.61], [3.13, 2.24, 18.94], [1.04, 0.56, 19.43], [3.13, 5.52, 19.77], [1.04, 8.44, 20.05], [1.04, 2.9, 20.24], [3.13, 9.8, 20.55], [1.04, 13.29, 21.34], [3.13, 12.05, 21.57], [1.04, 6.74, 21.9], [3.13, 1.2, 22.29], [1.04, 4.18, 22.35], [3.13, 6.67, 23.15], [1.04, 9.65, 23.21], [3.13, 4.11, 23.61], [1.04, 13.15, 23.94], [3.13, 11.91, 24.16], [1.04, 1.05, 24.95], [3.13, 7.95, 25.26], [3.13, 2.42, 25.45], [1.04, 5.33, 25.73], [3.13, 10.29, 26.07], [1.04, 8.61, 26.56], [3.13, 13.57, 26.89], [1.04, 2.13, 27.18], [1.04, 10.95, 27.37], [3.13, 3.5, 27.67], [1.04, 6.99, 28.46], [3.13, 5.75, 28.69], [1.04, 0.44, 29.02], [3.13, 9.25, 29.42], [1.04, 12.24, 29.47], [3.13, 0.38, 30.34], [1.04, 3.4, 30.29], [3.13, 12.15, 30.76], [1.04, 6.83, 31.04], [3.13, 5.62, 31.22], [1.04, 9.06, 32.03], [3.13, 1.51, 32.55], [3.13, 10.41, 32.55], [1.04, 13.31, 32.9], [3.13, 4.05, 33.17], [1.04, 2.55, 33.33], [3.12, 7.26, 34.03], [1.02, 10.25, 34.19], [1.04, 4.69, 34.3], [3.11, 11.3, 34.85], [0.94, 12.62, 57.06], [3.03, 13.81, 56.1], [0.94, 0.65, 55.08], [3.03, 13.81, 53.4], [0.94, 0.65, 52.39], [0.94, 12.6, 51.39], [0.94, 0.65, 49.68], [0.94, 12.61, 48.68], [3.03, 13.8, 47.69], [0.94, 12.61, 45.97], [3.03, 13.8, 44.98], [0.94, 0.64, 43.98], [3.03, 13.81, 42.27], [0.94, 0.63, 41.28], [0.94, 12.54, 40.2], [0.93, 0.53, 38.63], [0.93, 12.65, 37.48], [3.01, 13.91, 36.65], [3.03, 1.85, 57.06], [0.94, 3.05, 56.1], [3.03, 4.24, 55.08], [0.94, 3.05, 53.4], [3.03, 4.24, 52.39], [3.03, 1.83, 51.39], [3.03, 4.24, 49.68], [3.03, 1.84, 48.68], [0.94, 3.03, 47.69], [3.03, 1.85, 45.97], [0.94, 3.04, 44.98], [3.03, 4.23, 43.98], [0.94, 3.04, 42.27], [3.03, 4.24, 41.28], [3.03, 1.83, 40.31], [3.04, 4.31, 38.64], [3.02, 1.86, 37.67], [0.93, 2.96, 36.98], [0.94, 5.44, 57.06], [3.03, 6.64, 56.1], [0.94, 7.82, 55.08], [3.03, 6.63, 53.4], [0.94, 7.82, 52.39], [0.94, 5.42, 51.39], [0.94, 7.83, 49.68], [0.94, 5.43, 48.68], [3.03, 6.62, 47.69], [0.94, 5.44, 45.97], [3.03, 6.63, 44.98], [0.94, 7.82, 43.98], [3.03, 6.63, 42.27], [0.94, 7.83, 41.26], [0.95, 5.46, 40.28], [0.95, 7.95, 38.52], [0.96, 5.41, 37.55], [3.06, 6.61, 36.58], [3.03, 9.03, 57.06], [0.94, 10.22, 56.1], [3.03, 11.41, 55.08], [0.94, 10.22, 53.4], [3.03, 11.41, 52.39], [3.03, 9.01, 51.39], [3.03, 11.42, 49.68], [3.03, 9.02, 48.68], [0.94, 10.21, 47.69], [3.03, 9.02, 45.97], [0.94, 10.21, 44.98], [3.03, 11.4, 43.98], [0.94, 10.22, 42.27], [3.03, 11.4, 41.24], [3.04, 9.02, 40.2], [3.02, 11.36, 38.46], [3.04, 8.98, 37.46], [1.0, 8.41, 35.59]], "largest_force_eV_per_A": 0.047}, "notes_on_the_results": {"warnings": ["In the slab of BaF₂, the elements' potentials have shifted from the bulk's by amounts that differ by 0.37 eV, and their mean places its edges.", "The joined cell has rearranged, moving an atom of F in BaF₂ by 2.0 Å, and another search could end elsewhere.", "The comparison with measurements ranked the pairs of endings by their works of separation less the learned potential's costs of cutting their faces, and wasn't repeated with this ranking."]}, "run_times": ["structure search with the learned potential PET-MAD and D3 (152 atoms): 336 s on 16 vCPUs (AMD EPYC).", "r²SCAN+rVV10 potentials and edges of a bulk crystal in our DFT code, 2 runs (3 to 20 atoms): 10 s each on 16 vCPUs (AMD EPYC).", "HSE06 band edges of a bulk crystal in our DFT code (20 atoms): 23 s on 60 vCPUs (AMD EPYC).", "HSE06 band edges of a bulk crystal in our DFT code (3 atoms): 6 s on 16 vCPUs (AMD EPYC).", "r²SCAN+rVV10 relaxation of a slab in our DFT code, 7 runs (72 to 152 atoms): 47 to 2,957 s each on 16 vCPUs (AMD EPYC, Intel Xeon).", "r²SCAN+rVV10 single point of a slab in our DFT code, 7 runs (72 to 152 atoms): 57 to 579 s each on 16 vCPUs (AMD EPYC, Intel Xeon).", "r²SCAN+rVV10 single points of two or three slabs that differ in their far faces, for the ranking, in our DFT code, 2 runs (80 to 100 atoms): 572 to 1,098 s each on 16 vCPUs (Intel Xeon).", "HSE06 band edges of BaCu₂Se₂, at listed points and over the zone, in our DFT code (20 atoms): 33 s on 16 vCPUs (AMD EPYC).", "HSE06 band edges of BaF₂, at listed points and over the zone, in our DFT code (3 atoms): 8 s on 16 vCPUs (Intel Xeon)."]}